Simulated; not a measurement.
{"formula": "TiPdAg", "space_group": "I4mm", "property": "orbital make-up of the electronic states", "method": {"name": "r²SCAN, with Löwdin's projections of the states", "program": "our DFT code", "known_error": "In our tests on 61 crystals, our DFT code and VASP agreed within 0.05 eV on a centre and 1 point on a share nine times in ten, but another choice of orbitals often changes a share by 10 to 60% of itself, and typically moves a centre by 0.1 eV, or by 0.3 for an early metal's d and 0.7 for a metal's p."}, "notes": ["Our DFT code projects the states on free atoms' orbitals, made orthogonal by Löwdin's method, and our own script averages over energy, so counts and shares are approximate.", "A shell's centre is the mean energy of the middle 80% of its filled states, over all its element's atoms, and its marks are the means around their 10% and 90% points. Its count includes its share of the bonds, so a formally empty shell has one too.", "Energies are from the Fermi level, and states are counted down to −12 eV, or −17 for Ti 3d. A shell may have gaps between its marks, so its centre is a mean and needn't be a level. Weight in a distant band can pull a mark far out, and the centre too.", "Densities of states are of both spins, and are converged to about 5%, except beside narrow peaks and in dips. Those at the Fermi level are averaged over about 0.1 eV, so beside a steep edge they take in its tail.", "The rest of the states lies in shells that aren't named, such as most elements' outer s, or in no orbital, as between the atoms. Most metals' empty p shells aren't projected on, so their neighbours' counts and shares take in part of that weight."], "structure": {"cell": {"a": 3.331, "c": 8.644}, "sites": [["Ti", "2a", 0, 0, 0], ["Pd", "2a", 0, 0, 0.3541], ["Ag", "2a", 0, 0, 0.6759]], "relaxed_in": "r²SCAN", "starting_structure": "a guess, made by putting other elements into a structure that a learned potential had relaxed, and scaling its cell"}, "values": {"filled_shells": {"Ti 3d": {"electrons_per_atom": 2.8, "centre_eV": -2.14, "lower_mark_eV": -5.4, "upper_mark_eV": -0.4}, "Pd 4d": {"electrons_per_atom": 9.3, "centre_eV": -3.56, "lower_mark_eV": -5.5, "upper_mark_eV": -2.4}, "Ag 4d": {"electrons_per_atom": 9.7, "centre_eV": -5.47, "lower_mark_eV": -6.2, "upper_mark_eV": -3.5}}, "states_at_the_fermi_level_per_eV_per_atom": 0.51, "mean_states_per_eV_per_atom_in_ranges_from_the_fermi_level": {"−1.5 to 0 eV": 0.55, "−0.3 to 0 eV": 0.43, "0 to 0.3 eV": 0.61, "0 to 1.5 eV": 1.29}, "shares_at_the_fermi_level_percent": {"Ti 3d": 67, "Pd 4d": 8, "Ag 4d": 2, "the rest": 23}, "states_at_the_fermi_level_per_eV_per_atom_of_its_element": {"Ti 3d": 1.02, "Pd 4d": 0.13, "Ag 4d": 0.036}}, "ground_state": {"method": "r²SCAN", "program": "our DFT code", "energy_above_hull_meV_per_atom": 31, "magnetic_order": "none"}, "notes_on_the_results": {"notes": ["Within 1.5 eV of the Fermi level the density of states, per eV and atom and averaged over about 0.1 eV, is highest (2.45) at +1.10 eV. Within 1.5 eV of the Fermi level it is lowest (0.35) at −0.40 eV."]}, "run_times": {"this_property": ["Our DFT code, r²SCAN single point with density of states (3 atoms, 11×11×11 k-mesh, 21×21×21 k-mesh for the density of states): 25 s on 4 vCPUs (AMD EPYC)."]}}